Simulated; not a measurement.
{"series": "Ordered monolayers: R = octadecyl; bare rutile TiO₂(110); 2.61 molecules per nm²", "what_changes": "the head", "about": "These values are gathered from the members' own records, and the series may have further members that aren't given here. A pair of members is compared in the methods that have both. The methods disagree on it if two put it in opposite orders, each by more than any stated margin, and it's otherwise too close to tell if one is within that margin. Signs are counted likewise. A percentage is null where the mean size is within the margin. Agreement between methods doesn't show that they're right.", "quantities": [{"quantity": "the energy of the equation, per molecule, in eV", "methods_and_checks": ["Plane-wave PAW DFT in VASP 6.6.1, at 0 K with no vibrations. rev-vdW-DF2 relaxed the structures, and r²SCAN+rVV10, optB88-vdW and BEEF-vdW are single points on those. These calculations missed our marks against measured monolayers, as their changes of work function are off by 69 to 87%, mostly too negative, and their energies are unchecked. A second, harder search of 55 random layers found a packing over 0.1 eV lower for 3 of them, by up to 0.3 eV (16%). It moved their changes of work function, which depend strongly on the packing, by about 0.14 eV (12%) on average, and by up to 1.6 eV."], "members": [{"member": "R–COOH → RCOO* + H*", "rev-vdW-DF2": -3.09, "r²SCAN+rVV10": -3.32, "optB88-vdW": -3.79, "BEEF-vdW": -2.45}, {"member": "R–NH₂ → RNH₂*", "rev-vdW-DF2": -2.81, "r²SCAN+rVV10": -2.97, "optB88-vdW": -3.51, "BEEF-vdW": -2.16}, {"member": "R–OH → RO* + H*", "rev-vdW-DF2": -2.55, "r²SCAN+rVV10": -2.71, "optB88-vdW": -3.24, "BEEF-vdW": -1.99}, {"member": "R–PO(OH)₂ → RPO₃H* + H*", "rev-vdW-DF2": -3.99, "r²SCAN+rVV10": -4.28, "optB88-vdW": -4.73, "BEEF-vdW": -3.17}, {"member": "R–SH → RS* + H*", "rev-vdW-DF2": -2.32, "r²SCAN+rVV10": -2.47, "optB88-vdW": -3.0, "BEEF-vdW": -1.57}, {"member": "R–SO₃H → RSO₃* + H*", "rev-vdW-DF2": -3.55, "r²SCAN+rVV10": -3.82, "optB88-vdW": -4.29, "BEEF-vdW": -2.86}], "agreement": {"margin": 0.1, "all methods": {"on_each_member's_sign": {"agree": 6, "disagree": 0}, "on_each_pair's_order": {"agree": 15, "disagree": 0}}, "r²SCAN+rVV10 against rev-vdW-DF2": {"on_each_member's_sign": {"agree": 6, "disagree": 0}, "on_each_pair's_order": {"agree": 15, "disagree": 0}, "mean_difference": -0.21, "mean_absolute_difference_as_percent_of_the_mean_size": 6.9, "mean_absolute_difference_in_changes_between_members_as_percent_of_their_mean_size": 9.5}, "optB88-vdW against rev-vdW-DF2": {"on_each_member's_sign": {"agree": 6, "disagree": 0}, "on_each_pair's_order": {"agree": 15, "disagree": 0}, "mean_difference": -0.708, "mean_absolute_difference_as_percent_of_the_mean_size": 23.2, "mean_absolute_difference_in_changes_between_members_as_percent_of_their_mean_size": 3.9}, "BEEF-vdW against rev-vdW-DF2": {"on_each_member's_sign": {"agree": 6, "disagree": 0}, "on_each_pair's_order": {"agree": 15, "disagree": 0}, "mean_difference": 0.685, "mean_absolute_difference_as_percent_of_the_mean_size": 22.4, "mean_absolute_difference_in_changes_between_members_as_percent_of_their_mean_size": 14.4}}}, {"quantity": "the change of work function, in eV", "methods_and_checks": ["Plane-wave PAW DFT in VASP 6.6.1, at 0 K with no vibrations. rev-vdW-DF2 relaxed the structures, and r²SCAN+rVV10, optB88-vdW and BEEF-vdW are single points on those. These calculations missed our marks against measured monolayers, as their changes of work function are off by 69 to 87%, mostly too negative, and their energies are unchecked. A second, harder search of 55 random layers found a packing over 0.1 eV lower for 3 of them, by up to 0.3 eV (16%). It moved their changes of work function, which depend strongly on the packing, by about 0.14 eV (12%) on average, and by up to 1.6 eV."], "members": [{"member": "R–COOH → RCOO* + H*", "rev-vdW-DF2": -1.43, "r²SCAN+rVV10": -1.47, "optB88-vdW": -1.42, "BEEF-vdW": -1.34}, {"member": "R–NH₂ → RNH₂*", "rev-vdW-DF2": -1.84, "r²SCAN+rVV10": -1.88, "optB88-vdW": -1.85, "BEEF-vdW": -1.82}, {"member": "R–OH → RO* + H*", "rev-vdW-DF2": -1.3, "r²SCAN+rVV10": -1.29, "optB88-vdW": -1.3, "BEEF-vdW": -1.23}, {"member": "R–PO(OH)₂ → RPO₃H* + H*", "rev-vdW-DF2": -1.19, "r²SCAN+rVV10": -1.19, "optB88-vdW": -1.18, "BEEF-vdW": -1.11}, {"member": "R–SH → RS* + H*", "rev-vdW-DF2": -0.73, "r²SCAN+rVV10": -0.68, "optB88-vdW": -0.73, "BEEF-vdW": -0.66}, {"member": "R–SO₃H → RSO₃* + H*", "rev-vdW-DF2": -1.06, "r²SCAN+rVV10": -1.06, "optB88-vdW": -1.05, "BEEF-vdW": -0.96}], "agreement": {"margin": 0.3, "all methods": {"on_each_member's_sign": {"agree": 6, "disagree": 0}, "on_each_pair's_order": {"agree": 9, "disagree": 0, "too_close_to_tell": 6}}, "r²SCAN+rVV10 against rev-vdW-DF2": {"on_each_member's_sign": {"agree": 6, "disagree": 0}, "on_each_pair's_order": {"agree": 10, "disagree": 0, "too_close_to_tell": 5}, "mean_difference": -0.00333, "mean_absolute_difference_as_percent_of_the_mean_size": 1.9, "mean_absolute_difference_in_changes_between_members_as_percent_of_their_mean_size": 8.9}, "optB88-vdW against rev-vdW-DF2": {"on_each_member's_sign": {"agree": 6, "disagree": 0}, "on_each_pair's_order": {"agree": 10, "disagree": 0, "too_close_to_tell": 5}, "mean_difference": 0.00333, "mean_absolute_difference_as_percent_of_the_mean_size": 0.5, "mean_absolute_difference_in_changes_between_members_as_percent_of_their_mean_size": 2.1}, "BEEF-vdW against rev-vdW-DF2": {"on_each_member's_sign": {"agree": 6, "disagree": 0}, "on_each_pair's_order": {"agree": 9, "disagree": 0, "too_close_to_tell": 6}, "mean_difference": 0.0717, "mean_absolute_difference_as_percent_of_the_mean_size": 5.7, "mean_absolute_difference_in_changes_between_members_as_percent_of_their_mean_size": 6.9}}}]}